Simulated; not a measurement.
{"property": "nucleation of a metal on a surface: a small cluster, flat against heaped", "metal": "Rh", "atoms": 6, "substrate": "TiN(111), with a full layer of O in the places of the next N", "series": ["Rh clusters on TiN(111), with a full layer of O in the places of the next N, by the number of atoms", "Clusters of 6 atoms on TiN(111), with a full layer of O in the places of the next N, by the metal", "Clusters of 6 Rh atoms, by the substrate"], "slab": "The slab was cut from the bulk crystal, with 7 atomic layers, of which 4 are Ti. The lowest 3 are held at the bulk's places. A held layer of O covers its back. Its cell has 108 atoms. The full, ordered layer is an idealised ending.", "method": "Plane-wave PAW DFT, with a dipole correction, a 3×3 k-mesh and 0.15 eV of Gaussian smearing, from which the energies are extrapolated to none. r²SCAN+rVV10 (cutoff 570 eV) chose the structures. RPBE (510 eV) and PBEsol (510 eV) relaxed those again wherever they give a value, with no wider search. All are on r²SCAN+rVV10's lattice. In the DFT code each final energy had a search for lower electronic states with collinear spins, which doesn't try every magnetic order. There is no spin–orbit, zero-point or thermal term, and no vibrations were calculated. The free atom is in each method's lowest state, which needn't be the real atom's.", "search": "The learned potentials PET-MAD-S v1.6.0 and PET-OMat-S v1.0.0 (with D3) and a third one relaxed 490 random, grown and altered starts, and any that split or came within 4.3 Å of its periodic image was dropped. r²SCAN+rVV10 at 450 eV on a 2×2 k-mesh shifted off Γ began to relax 24 of their low structures, and went on with 9, of which 5 had the full settings. A potential also chose some of the relaxations' steps, but every structure here ends on DFT's own forces (at most 0.06 eV/Å, or 0.08 in the other relaxed methods).", "definitions": "A cluster is heaped if an atom sits on top of others, or stands over 1.2 Å above one and clearly further from the slab, so an upright one counts. Any other is called flat, and can be tilted, puckered or even three-dimensional. Either may be a saddle. One under which a bond of the slab has parted counts apart, as reacted. Reactions, alloying and defects weren't searched for. But for their difference, the energies are of the lower of flat and heaped, and a positive binding is a gain.", "known_errors": "This method missed our own marks against measurements. In r²SCAN+rVV10, dimers' binding on metals had a median error of 47% (0.09 eV; always guessing the measured median gives 34%), too strong in 6 of 14, with the right sign in 10 of 11 changes over 0.1 eV. Lone atoms' binding, nearly all on metals, had a median error of 26% (0.53 eV; always guessing the measured median gives 15%), too strong in 21 of 26, with the right sign in 48 of 62 changes over 0.1 eV. Whether the flat cluster of six is the lower gave the observed wetting in 50 of 59 pairs, and wrongly said 'wets' in 9 and 'does not wet' in 0, while guessing that metals alone are wetted gets 50. No nitride, silica or passivated face was among these. A search of twice the effort from another seed, on 25 random pairs of this sort, ended over 0.1 eV lower for 8 of 129 structures and as much higher for 1 (by at most 1.2 eV, or 11% of that one's binding against free atoms). It found 6 forms that the first hadn't, and missed 3. With a denser mesh (and a metal one layer thicker) or a wider sheet, the binding per atom of 12 clusters of four against free atoms moved by at most 0.09 eV (2%). Heaped less flat moved by at most 0.11 eV (10% of its mean size), but for one case whose new search missed the lowest heap, by 2.0 eV.", "doubts": ["Some of these results are doubtful; see the notes after them."], "energies_eV": {"heaped less flat, for the whole cluster (positive if flat is lower)": {"r²SCAN+rVV10": -1.78, "PBEsol": -2.03}, "binding per atom, against lone adatoms": {"r²SCAN+rVV10": 1.19, "RPBE": 1.46, "PBEsol": 1.0}, "binding of the last atom, against a lone adatom": {"r²SCAN+rVV10": 1.88, "RPBE": 2.84, "PBEsol": 1.43}, "energy per atom over the bulk metal": {"r²SCAN+rVV10": 2.27, "RPBE": 1.93, "PBEsol": 2.39}, "binding per atom, against free atoms": {"r²SCAN+rVV10": 3.52, "RPBE": 3.06, "PBEsol": 4.28}, "binding against two clusters, of 4 and 2 atoms": {"r²SCAN+rVV10": 3.48, "RPBE": 3.83, "PBEsol": 3.64}, "binding against two clusters, of 3 and 3 atoms": {"r²SCAN+rVV10": 3.83, "RPBE": 4.7, "PBEsol": 3.62}}, "agreement_on_the_sign": {"heaped less flat, for the whole cluster (positive if flat is lower)": "all 2 methods agree", "binding per atom, against lone adatoms": "all 3 methods agree"}, "changes_of_form": ["In RPBE the flat cluster became heaped.", "The methods' values for the flat cluster are of unlike magnetic states, whose atoms' moments sum to 7.5 μB in r²SCAN+rVV10, 4.3 μB in RPBE and 1.1 μB in PBEsol."], "reacted_over_the_lowest_intact_in_r²SCAN+rVV10_eV": -0.21, "structures_in_r²SCAN+rVV10": {"surface_cell_ang": [[10.35, 0.0], [-5.17, 8.96]], "flat": {"shape": "planar", "raised_atoms": 0, "distances_between_neighbours_ang": [2.38, 2.39, 2.4, 2.45, 2.48, 2.49, 2.52, 2.59], "each_atom's_nearest_in_the_slab_ang": ["O 2.11", "O 2.04", "O 2.12", "O 2.16", "O 2.06", "O 2.05"], "heights_over_the_clean_slab's_highest_atom_but_H_ang": [1.96, 2.08, 2.07, 2.16, 2.07, 2.09], "largest_move_of_a_slab_atom_but_H_ang": 0.12, "bader_charge_e": 1.53, "atoms'_Hirshfeld_moments_muB": [1.2, 1.2, 1.2, 1.4, 1.2, 1.3], "moment_of_the_cell_muB": 7.6, "work_function_eV": 4.54, "binding_within_the_cluster_lifted_off_and_frozen_eV": 14.66, "binding_of_that_frozen_cluster_to_the_slab_eV": 4.67, "distance_to_its_periodic_image_ang": 5.7, "atoms_from_its_middle_ang": ["Rh 2.11 1.23 -0.11", "Rh 0.25 2.75 0.01", "Rh -1.38 1.00 -0.01", "Rh 0.56 -0.56 0.09", "Rh -1.80 -1.44 0.00", "Rh 0.27 -2.99 0.02"], "nearest_slab_atoms_ang": ["O 0.43 2.75 -2.02", "O 0.48 -3.31 -1.99", "O -2.15 -1.83 -2.00", "O 3.11 1.17 -1.96", "O -2.14 1.21 -1.97", "O 0.47 -0.36 -2.06", "Ti 1.33 1.20 -2.99", "Ti -1.27 -0.31 -3.07"]}, "heaped": {"shape": "three-dimensional", "raised_atoms": 2, "distances_between_neighbours_ang": [2.32, 2.36, 2.38, 2.38, 2.42, 2.42, 2.45, 2.46, 2.53], "each_atom's_nearest_in_the_slab_ang": ["O 2.06", "O 2.13", "O 2.13", "O 2.07", "O 4.34", "O 4.19"], "heights_over_the_clean_slab's_highest_atom_but_H_ang": [2.04, 2.08, 2.05, 2.09, 4.17, 4.1], "largest_move_of_a_slab_atom_but_H_ang": 0.12, "bader_charge_e": 1.25, "atoms'_Hirshfeld_moments_muB": [1.2, 1.0, 1.1, 1.0, 0.6, 0.9], "moment_of_the_cell_muB": 5.8, "work_function_eV": 3.98, "binding_within_the_cluster_lifted_off_and_frozen_eV": 16.67, "binding_of_that_frozen_cluster_to_the_slab_eV": 4.43, "distance_to_its_periodic_image_ang": 6.8, "atoms_from_its_middle_ang": ["Rh 1.36 -0.95 -0.71", "Rh -0.97 -1.48 -0.68", "Rh 0.90 1.53 -0.71", "Rh -1.38 0.94 -0.67", "Rh -1.09 -0.26 1.42", "Rh 1.18 0.22 1.35"], "nearest_slab_atoms_ang": ["O 1.14 -0.66 -2.75", "O -1.55 0.93 -2.73", "O 1.09 2.38 -2.65", "O -1.49 -2.13 -2.64", "Ti -0.64 -0.62 -3.74", "Ti 1.97 0.89 -3.74", "O 3.68 -2.10 -2.73", "Ti 1.97 -2.15 -3.74", "O 1.10 -3.60 -2.74"]}, "reacted": {"shape": "three-dimensional", "distances_between_neighbours_ang": [2.47, 2.47, 2.5, 2.5, 2.51, 2.51, 2.51, 2.53, 2.53, 2.79], "each_atom's_nearest_in_the_slab_ang": ["Ti 3.22", "O 2.09", "O 2.11, O 2.11", "O 2.09", "Ti 2.47", "Ti 2.47"], "heights_over_the_clean_slab's_highest_atom_but_H_ang": [3.48, 1.73, 1.11, 1.73, 3.08, 3.08], "slab_bonds_parted": {"N–Ti": 3, "Ti–Ti": 3}, "largest_move_of_a_slab_atom_but_H_ang": 1.88, "bader_charge_e": -0.15, "atoms'_Hirshfeld_moments_muB": [0.7, 0.5, 0.0, 0.5, 0.9, 0.9], "moment_of_the_cell_muB": 3.3, "work_function_eV": 4.16, "distance_to_its_periodic_image_ang": 6.8, "atoms_from_its_middle_ang": ["Rh 0.52 0.00 1.11", "Rh 0.37 -1.79 -0.64", "Rh 2.00 0.00 -1.26", "Rh 0.37 1.79 -0.64", "Rh -1.63 -1.26 0.72", "Rh -1.63 1.26 0.71"], "nearest_slab_atoms_ang": ["O 0.21 3.06 -2.29", "O 0.21 -3.06 -2.29", "O 2.88 1.61 -2.30", "O 2.88 -1.61 -2.29", "Ti -1.47 0.00 -1.41", "Ti 3.64 0.00 -3.23", "Ti 0.98 1.44 -3.21", "Ti 0.98 -1.44 -3.21", "O -0.24 0.00 -2.82", "O -2.44 1.53 -2.27", "O -2.44 -1.53 -2.27", "N 1.93 0.00 -4.51"]}}, "lone_adatom": {"binding_against_the_free_atom_eV": {"r²SCAN+rVV10": 2.33, "RPBE": 1.6, "PBEsol": 3.28}, "in_r²SCAN+rVV10": {"each_atom's_nearest_in_the_slab_ang": ["O 2.13, O 2.13, O 2.13"], "heights_over_the_clean_slab's_highest_atom_but_H_ang": [1.0], "largest_move_of_a_slab_atom_but_H_ang": 0.21, "bader_charge_e": 0.25, "atoms'_Hirshfeld_moments_muB": [0.0], "moment_of_the_cell_muB": 0.0, "work_function_eV": 5.0}}, "free_atom's_unpaired_electrons": {"r²SCAN+rVV10": 3.0, "RPBE": 3.0, "PBEsol": 3.0}, "bulk_metal_cohesive_energy_eV": {"r²SCAN+rVV10": 5.79, "RPBE": 4.99, "PBEsol": 6.67}, "clean_slab_in_r²SCAN+rVV10": {"work_function_eV": 5.64}, "other_runs": "Those of the lone adatom, the clean slab and the other references are in this pair's record of two atoms, and each smaller cluster's in its own.", "notes_on_the_results": {"doubts": ["With 2, 3, 4, 5 and 6 Rh a reacted structure lies lower in r²SCAN+rVV10, so the intact ones that the energies use are only metastable.", "The program questioned the state or energy of the flat cluster of 5 in RPBE (unconfirmed_state), the flat cluster of 5 in PBEsol (unconfirmed_state), the flat cluster in RPBE (unconfirmed_state) and the heaped cluster in PBEsol (unconfirmed_state)."]}, "run_times": ["relaxations with a learned potential, and not DFT, 5 runs (114 atoms): 1 to 33 s each on one shared H100.", "search for a cluster's structures on the learned potential PET-MAD-S v1.6.0 (114 atoms): 777 s on 8 vCPUs (AMD EPYC).", "search for a cluster's structures on the learned potential PET-OMat-S v1.0.0 (114 atoms): 448 s on 8 vCPUs (AMD EPYC).", "r²SCAN+rVV10 points of a first look at a cluster, in the DFT code, 12 runs (114 atoms): 103 to 364 s each on 16 vCPUs (AMD EPYC, Intel Xeon).", "r²SCAN+rVV10 points of a first look at a cluster (first steps chosen on PET-MAD-S v1.6.0, corrected to them), in the DFT code, 5 runs (114 atoms): 123 to 325 s each on 16 vCPUs (AMD EPYC, Intel Xeon).", "r²SCAN+rVV10 points of a first look at a cluster (first steps chosen on PET-OMat-S v1.0.0, corrected to them), in the DFT code, 7 runs (114 atoms): 125 to 454 s each on 16 vCPUs (AMD EPYC, Intel Xeon).", "r²SCAN+rVV10 points that relax a cluster (first steps chosen on PET-MAD-S v1.6.0, corrected to them), in the DFT code (114 atoms): 403 s on 16 vCPUs (Intel Xeon).", "r²SCAN+rVV10 points that relax a cluster, in the DFT code, 2 runs (114 atoms): 403 to 468 s each on 16 vCPUs (Intel Xeon).", "r²SCAN+rVV10 points that relax a cluster (first steps chosen on PET-OMat-S v1.0.0, corrected to them), in the DFT code, 2 runs (114 atoms): 382 to 444 s each on 16 vCPUs (Intel Xeon).", "r²SCAN+rVV10 points that relax a cluster, with the search for lower states (first steps chosen on PET-MAD-S v1.6.0, corrected to them), in the DFT code, 2 runs (114 atoms): 764 to 797 s each on 32 vCPUs (AMD EPYC).", "r²SCAN+rVV10 points that relax a cluster, with the search for lower states, in the DFT code, 2 runs (114 atoms): 763 to 2,332 s each on 32 vCPUs (AMD EPYC, Intel Xeon).", "r²SCAN+rVV10 points that relax a cluster, with the search for lower states (first steps chosen on PET-OMat-S v1.0.0, corrected to them), in the DFT code (114 atoms): 1,216 s on 32 vCPUs (AMD EPYC).", "RPBE points that relax a cluster, with the search for lower states (first steps chosen on PET-MAD-S v1.6.0, corrected to them), in the DFT code (114 atoms): 1,139 s on 32 vCPUs (AMD EPYC).", "PBEsol points that relax a cluster, with the search for lower states (first steps chosen on PET-MAD-S v1.6.0, corrected to them), in the DFT code (114 atoms): 649 s on 32 vCPUs (AMD EPYC).", "r²SCAN+rVV10 single points of a cluster lifted off its slab, with the search for lower states, in the DFT code, 2 runs (6 atoms): 220 to 473 s each on 8 vCPUs (AMD EPYC).", "RPBE points that relax a cluster, with the search for lower states, in the DFT code (114 atoms): 527 s on 32 vCPUs (AMD EPYC).", "PBEsol points that relax a cluster, with the search for lower states, in the DFT code (114 atoms): 478 s on 32 vCPUs (AMD EPYC)."]}